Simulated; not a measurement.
{"series": "Adsorption of compounds of Mo on TiN(111), with a full layer of O in the places of the next N, beyond DFT", "what_changes": "the ligands", "about": "These values are gathered from the members' own records, and the series may have further members that aren't given here. A pair of members is compared in the methods that have both. The methods disagree on it if two put it in opposite orders, each by more than any stated margin, and it's otherwise too close to tell if one is within that margin. Signs are counted likewise. A percentage is null where the mean size is within the margin. Agreement between methods doesn't show that they're right.", "quantities": [{"quantity": "adsorption energy, in eV", "methods_and_checks": ["Plane-wave PAW DFT, with one adsorbate in a periodic slab's cell. A learned potential proposed the poses, r²SCAN+rVV10 relaxed the best, and the other functionals took its lowest structure, which they relaxed again on metals and left as it was elsewhere, so another form may be lower in them. Each value is for the lowest structure found in which the adsorbate stays whole, counted from the clean slab and the free adsorbate, and is negative for binding. A member that reacted in every start, or in effect in its lowest structure, is missing. Reactions weren't searched for and no barrier was calculated, so a member with no remark on a lower product may be only metastable too. Members can also differ in their cell, as each one's coverage shows, and unlike surfaces in their slab's thickness and in how fully they're ended. The methods beyond DFT are single points on r²SCAN+rVV10's structures. The RPA takes the whole slab and PBEsol's orbitals, and rSE adds renormalised single excitations. A CCSD(T)-corrected value is RPA+rSE's on the slab, or failing that r²SCAN+rVV10's, plus CCSD(T)'s difference from it on a capped cluster."], "members": [{"member": "MoF6", "note": "1.1 per nm²; Mo bonded to the surface's Ti at 2.52 Å, with 3 Ti–N bonds of the slab opened, in effect an addition, in which its F atoms have largely pulled a Ti out of the surface; in r²SCAN+rVV10 its class is unchecked against measurements; in RPA its class is unchecked against measurements", "RPA": -1.51, "r²SCAN+rVV10": -1.65, "rev-vdW-DF2": -1.07, "vdW-DF2": -2.12}, {"member": "Mo(CO)6", "note": "1.1 per nm²; no bond to the surface; in r²SCAN+rVV10 its class is unchecked against measurements; in RPA its class is unchecked against measurements", "RPA": -0.42, "r²SCAN+rVV10": -0.47, "rev-vdW-DF2": -0.35, "vdW-DF2": -0.42}], "agreement": {"margin": 0.05, "all methods": {"on_each_member's_sign": {"agree": 2, "disagree": 0}, "on_each_pair's_order": {"agree": 1, "disagree": 0}}, "r²SCAN+rVV10 against RPA": {"on_each_member's_sign": {"agree": 2, "disagree": 0}, "on_each_pair's_order": {"agree": 1, "disagree": 0}, "mean_difference": -0.095, "mean_absolute_difference_as_percent_of_the_mean_size": 9.8, "mean_absolute_difference_in_changes_between_members_as_percent_of_their_mean_size": 8.3}, "rev-vdW-DF2 against RPA": {"on_each_member's_sign": {"agree": 2, "disagree": 0}, "on_each_pair's_order": {"agree": 1, "disagree": 0}, "mean_difference": 0.255, "mean_absolute_difference_as_percent_of_the_mean_size": 26.4, "mean_absolute_difference_in_changes_between_members_as_percent_of_their_mean_size": 33.9}, "vdW-DF2 against RPA": {"on_each_member's_sign": {"agree": 2, "disagree": 0}, "on_each_pair's_order": {"agree": 1, "disagree": 0}, "mean_difference": -0.305, "mean_absolute_difference_as_percent_of_the_mean_size": 31.6, "mean_absolute_difference_in_changes_between_members_as_percent_of_their_mean_size": 56.0}}}]}